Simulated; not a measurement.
{"formula": "LaScPd2Ge2", "space_group": "P-3m1", "property": "orbital make-up of the electronic states", "method": {"name": "r²SCAN, with Löwdin's projections of the states", "program": "our DFT code", "known_error": "In our tests on 61 crystals, our DFT code and VASP agreed within 0.05 eV on a centre and 1 point on a share nine times in ten, but another choice of orbitals often changes a share by 10 to 60% of itself, and typically moves a centre by 0.1 eV, or by 0.3 for an early metal's d and 0.7 for a metal's p."}, "notes": ["Our DFT code projects the states on free atoms' orbitals, made orthogonal by Löwdin's method, and our own script averages over energy, so counts and shares are approximate.", "A shell's centre is the mean energy of the middle 80% of its filled states, over all its element's atoms, and its marks are the means around their 10% and 90% points. Its count includes its share of the bonds, so a formally empty shell has one too.", "Energies are from the Fermi level, and states are counted down to −12 eV, or −17 for La 5d, Sc 3d, Ge 4s and Ge 4p. A shell may have gaps between its marks, so its centre is a mean and needn't be a level. Weight in a distant band can pull a mark far out, and the centre too.", "Densities of states are of both spins, and are converged to about 5%, except beside narrow peaks and in dips. Those at the Fermi level are averaged over about 0.1 eV, so beside a steep edge they take in its tail.", "The rest of the states lies in shells that aren't named, such as most elements' outer s, or in no orbital, as between the atoms. Most metals' empty p shells aren't projected on, so their neighbours' counts and shares take in part of that weight.", "The d shells of La and Sc are wide enough to take in part of the neighbours' states, so their weight in the filled states and at the Fermi level can be too high.", "The f shell of La is empty in the free atom, so its count is mixed in from other states, and its weight in the filled states and at the Fermi level depends much on the projection."], "values": {"filled_shells": {"La 5d": {"electrons_per_atom": 2.0, "centre_eV": -2.19, "lower_mark_eV": -6.8, "upper_mark_eV": -0.3}, "La 4f": {"electrons_per_atom": 0.2, "centre_eV": -1.52, "lower_mark_eV": -4.6, "upper_mark_eV": -0.2}, "Sc 3d": {"electrons_per_atom": 1.8, "centre_eV": -2.3, "lower_mark_eV": -6.3, "upper_mark_eV": -0.4}, "Pd 4d": {"electrons_per_atom": 9.2, "centre_eV": -3.5, "lower_mark_eV": -4.7, "upper_mark_eV": -2.0}, "Ge 4s": {"electrons_per_atom": 1.4, "centre_eV": -8.71, "lower_mark_eV": -9.6, "upper_mark_eV": -4.1}, "Ge 4p": {"electrons_per_atom": 3.1, "centre_eV": -2.58, "lower_mark_eV": -4.9, "upper_mark_eV": -0.5}}, "states_at_the_fermi_level_per_eV_per_atom": 0.35, "mean_states_per_eV_per_atom_in_ranges_from_the_fermi_level": {"−1.5 to 0 eV": 0.61, "−0.3 to 0 eV": 0.41, "0 to 0.3 eV": 0.34, "0 to 1.5 eV": 0.47}, "shares_at_the_fermi_level_percent": {"Ge 4p": 33, "La 5d": 23, "Pd 4d": 18, "Sc 3d": 16, "La 4f": 3, "Ge 4s": 1, "the rest": 5}, "states_at_the_fermi_level_per_eV_per_atom_of_its_element": {"La 5d": 0.5, "La 4f": 0.072, "Sc 3d": 0.34, "Pd 4d": 0.19, "Ge 4s": 0.011, "Ge 4p": 0.35}}, "structure": {"cell": {"a": 4.389, "c": 7.171}, "sites": [["La", "1a", 0, 0, 0], ["Sc", "1b", 0, 0, 0.5], ["Pd", "2d", "1/3", "2/3", 0.3214], ["Ge", "2d", "1/3", "2/3", 0.7154]], "relaxed_in": "r²SCAN", "starting_structure": "a guess, made by putting other elements into another crystal's structure, and relaxing or resizing it with learned potentials"}, "ground_state": {"method": "r²SCAN", "program": "our DFT code", "energy_above_hull_meV_per_atom": 0, "magnetic_order": "none"}, "notes_on_the_results": {"notes": ["Within 1.5 eV of the Fermi level the density of states, per eV and atom and averaged over about 0.1 eV, is highest (0.85) at −0.60 eV. It stays above half of that from −1.28 to −0.18 eV. Within 1.5 eV of the Fermi level it is lowest (0.33) at +0.25 eV."]}, "run_times": {"this_property": ["Our DFT code, r²SCAN single point with density of states (6 atoms, 405 k-points, 2,601-point k-mesh for the density of states): 32 s on 4 vCPUs (AMD EPYC)."]}}